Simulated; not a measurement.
{"formula": "ScMn3Ge2", "space_group": "P6_3/mmc", "property": "magnetocrystalline anisotropy and orbital moments", "method": {"name": "r²SCAN with spin–orbit coupling, in the projected form, by second variation, summed by tetrahedra", "program": "dft", "known_error": "On 20 ferromagnetic metals in our tests, given their measured structures and orders, it had the measured easy direction for 16 and the anisotropy constant within a factor of two for 10, but another order can reverse its sign. r²SCAN has no unique form for spins that can tilt. On 60 random magnets with small cells, in the DFT code but with smearing, older PAW data and coarser k-meshes, the spin–orbit part in its multicollinear form, which we trust less, differed from the projected form's by a median of 21%, and had the other sign for 6. In the projected form, second variation came within 10% of self-consistent runs for 56 of the 58 of those that had both."}, "notes": ["These values belong to the calculated collinear order, which may well not be the real one, and another order would have others.", "The anisotropy field is 2K/M, the magnetic hardness is √(K/μ₀M²), and the bound on the energy product is for a coercivity as large as that field.", "The anisotropy is for 0 K, and includes the dipolar energy. We haven't tested the orbital moments against measurements.", "The remaining notes are on the crystal's structure and ground state.", "r²SCAN can give a metal moments that are too large, or that the real one lacks, and can choose the wrong order.", "r²SCAN's large moments on Mn made several metals' volumes over 5% too large in our tests."], "values": {"anisotropy_constant_MJ_per_m3": 0.5, "anisotropy_energy_meV_per_magnetic_atom": 0.1, "easy_axis": "c", "direction_is_clear_of_the_k_point_error": true, "anisotropy_field_T": 3.8, "magnetic_hardness_parameter": 2.39, "bound_on_the_energy_product_kJ_per_m3": 22, "spin_magnetisation_T": 0.33, "orbital_moments_μB": {"spins along c": {"Sc": -0.006, "Mn1": 0.011, "Mn2": 0.013}, "spins along a": {"Sc": -0.004, "Mn1": 0.011, "Mn2": 0.017}}}, "structure": {"cell": {"a": 4.186, "c": 12.952}, "sites": [["Sc", "2b", 0, 0, 0.25], ["Mn", "2a", 0, 0, 0], ["Mn", "4f", "1/3", "2/3", 0.0818], ["Ge", "4f", "1/3", "2/3", 0.6271]], "relaxed_in": "r²SCAN", "starting_structure": "a guess, made by putting other elements into a known structure and scaling its cell"}, "ground_state": {"method": "r²SCAN", "program": "dft", "energy_above_hull_meV_per_atom": 66, "magnetic_order": "ferrimagnetic"}, "notes_on_the_results": {"notes": ["In the calculated order, spins are opposed in all of the Mn1–Mn2 pairs at 2.64 Å and in none of the Mn2–Mn2 pairs at 3.22 Å. An element's sites are numbered as they come in the structure. The real crystal's pattern can be another.", "Spin–orbit coupling is added to the collinear state by second variation. In r²SCAN the spin moments within atomic spheres are Sc −0.11, Mn1 −3.83, Mn2 3.40, Ge −0.08 μB.", "The easy axis is c. Spins at right angles to it, along a, cost 0.103 meV per magnetic atom more, so K = 0.50 MJ/m³, to within about 0.01 from the k-points and how they are summed.", "In meV per magnetic atom, the energy along a less that along c is made of +0.060 from spin–orbit coupling in second variation with smearing, −0.002 from removing the smearing and +0.045 from the dipolar fields between the atoms (without a sample's shape). Half the change in each element's spin–orbit energy is Sc +0.005, Mn +0.033, Ge +0.022. That splits what two elements cause together equally between them, and would add up to the first part if second order were exact.", "Orbital moments are means over a site's atoms, projected on orthogonalised (Löwdin) atomic orbitals, in second variation, and positive where parallel to the atom's spin.", "The dipolar part is summed over the spin density of the run without spin–orbit coupling. It leaves out each atom's field on itself, taking an atom to be all the points that lie nearest to it.", "In its projected form, r²SCAN sees the spin density only along the direction that is being tested, so a tilt of the spins away from that direction has no exchange field.", "The finest k-mesh has 1,944 points. The directions' energies are summed on it by tetrahedra, which have no smearing but converge more slowly with the k-mesh. The density, the spin and orbital moments and the elements' shares have a Gaussian smearing of 0.1 eV. The PAW data and the cutoff, of 528 eV, are the defaults of the DFT code."]}, "run_times": {"this_property": ["r²SCAN single point (12 atoms, 243 k-points, spin-polarised): 22 s on 4 vCPUs (Intel Xeon).", "NumPy and SciPy, dipolar sum over the spin density: 6 s on 4 vCPUs (Intel Xeon).", "r²SCAN single point with force-theorem magnetic anisotropy, continued from the converged state (12 atoms, 243 k-points, 1,944-point k-mesh for the non-self-consistent bands, spin-polarised): 2.7 min on 4 vCPUs (Intel Xeon).", "Together these used 13 vCPU-minutes."]}}